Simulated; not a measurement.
{"formula": "LaAu2O4", "space_group": "C2/c", "property": "Bader charges", "method": {"name": "r²SCAN, with Bader's analysis of the density", "program": "our DFT code", "known_error": "In our tests on over 100 crystals, our DFT code's and VASP's mean charges of an element differed by 0.01 e in the median, and by about 0.3 e at most, in perchlorates, where our DFT code's match a calculation with all the electrons."}, "notes": ["Sites are numbered by element in the order of the structure's list, and are given only where an element's atoms differ by 0.05 e or more.", "A Bader charge is not an oxidation state: in a salt it's usually smaller, and in an alloy it also counts how the atoms share the space.", "Our own script averages the atoms' charges, and gives any maximum of the density on a bond between two like atoms of a non-metal or metalloid to those atoms.", "The values leave out spin–orbit coupling.", "The remaining notes are on the crystal's structure and ground state.", "r²SCAN can choose the wrong magnetic order, or give one to a crystal that really has none."], "caution": "The crystal's structure or ground state is in some doubt; see the notes after the results.", "values": {"mean_charges_e": {"La": 2.22, "Au": 0.97, "O": -1.04}, "charges_of_unlike_sites_e": {"Au1": 0.84, "Au2": 1.11}, "mean_basin_volumes_Å3": {"La": 17.8, "Au": 16.7, "O": 11.8}}, "structure": {"cell": {"a": 8.596, "b": 10.336, "c": 6.106, "beta": 133.32}, "sites": [["La", "4e", 0, 0.3755, 0.25], ["Au", "4a", 0, 0, 0], ["Au", "4c", 0.25, 0.25, 0], ["O", "8f", 0.1666, 0.1796, 0.2147], ["O", "8f", 0.1952, 0.4239, 0.0872]], "relaxed_in": "r²SCAN", "starting_structure": "a guess, made by putting other elements into another crystal's structure, and relaxing or resizing it with learned potentials"}, "ground_state": {"method": "r²SCAN", "program": "our DFT code", "energy_above_hull_meV_per_atom": 56, "magnetic_order": "antiferromagnetic"}, "notes_on_the_results": {"notes": ["The remaining notes are on the crystal's structure and ground state.", "Without a U, the gap in r²SCAN of a compound with moments on an open d shell can be several times too narrow."]}, "run_times": {"this_property": ["Our DFT code, r²SCAN single point with Bader charges (14 atoms, 192 k-points, spin-polarised): 45 s on 16 vCPUs (AMD EPYC)."]}}